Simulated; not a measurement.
{"title": "Diffusion of V through NiSi₂, as an interstitial", "series": ["Guests in NiSi₂, between the sites", "V in silicides, between the sites"], "method": "Plane-wave PAW DFT in our DFT code, in a neutral periodic cell of the ideal crystal, of fixed size, at 0 K, with no zero-point energy or spin–orbit coupling. The learned potentials PET-MAD-S 1.6 and PET-OMat-S 1.0 proposed starting structures, and give none of the values. r²SCAN relaxed them with quicker settings: a 2×2×2 k-mesh, a smearing of 0.2 eV, coarser grids, larger cores for a host's late metals, and plane waves that fade out around 390 eV. r²SCAN's energies are single points at those structures, on a 5×5×5 mesh (interpolated from a coarser one) with that cutoff at 510 eV and a search for lower electronic and magnetic states, and are extrapolated from a smearing of 0.1 eV to none. PBEsol, RPBE and optB86b-vdW gave single points on the coarse mesh, with spin only where r²SCAN has moments and with those structures stretched to each one's own lattice, and take r²SCAN's correction for the mesh.", "search": "As the barrier was high, each potential led a search of its own. In the one that is kept, the potential found 15 forms and tried 82 paths between them. Over both, r²SCAN made 45 relaxations, screened the saddles that could matter by single points, and made 15 climbing-image elastic bands, from bent starts. No saddle's vibrations were calculated. The search lets the guest push out a host atom that stays near, but adds no other defect to the ideal crystal. This is diffusion through the perfect lattice, while in a real film grain boundaries are often much faster.", "definitions": "The migration barrier is the highest saddle of the lowest path found on which the guest can travel without end, over the defect's lowest form. The highest saddle over the guest's own element is the solution energy plus the barrier. The guest comes from body-centred cubic V. A relaxation volume is by how much the defect would swell a free crystal, and directions are on the conventional cell's three axes.", "known_errors": "Interstitials' barriers in compounds haven't been checked against measurements. In tests, a final mesh 1.6 times as dense moved 9 barriers by 0.01 eV on average (0.4% of their size, and 0.03 eV at most), and 21 vacancies' formation energies by 0.03 eV on average (1.4% of their size, and 0.13 eV at most). Cells of twice the size moved 14 barriers by 0.09 eV on average (3.0% of their size, and 0.39 eV at most), and 12 vacancies' formation energies by 0.07 eV on average (2.3% of their size, and 0.29 eV at most). VASP in our DFT code's place moved 7 barriers by 0.01 eV on average (0.3% of their size, and 0.02 eV at most), and 4 vacancies' formation energies by 0.01 eV on average (0.3% of their size, and 0.02 eV at most). The search can miss a lower path or form. Of 53 routes that a test searched again, twice as hard and with other potentials, 4 ended with a saddle or a resting form over 0.1 eV lower, and 2 with one that much higher, by up to 23% of the barrier. ", "doubts": ["Some of these results are doubtful; see the notes after them."], "host": {"name": "NiSi₂", "structure": "fluorite", "space_group": "Fm-3m (225)", "r²SCAN lattice constants, Å": [5.386, 5.386, 5.386], "r²SCAN bulk modulus, GPa": 161, "supercell": "192 sites, at least 15.23 Å from their images", "formation energy, eV per atom": {"r²SCAN": -0.35, "PBEsol": -0.45, "RPBE": -0.31, "optB86b-vdW": -0.33}, "r²SCAN mean Bader charges, e": {"Ni": -0.97, "Si": 0.49}, "r²SCAN chemical potentials, in eV from the pure elements'": {"Ni-rich (where Si vacancies cost nothing)": {"Ni": -0.71, "Si": -0.17}, "Si-rich": {"Ni": -1.05, "Si": 0.0}}}, "values": {"migration barrier, eV": {"r²SCAN": 5.54, "PBEsol": 5.51, "RPBE": 4.94, "optB86b-vdW": 5.24}, "solution energy, eV": {"r²SCAN": -0.49, "PBEsol": -0.69, "RPBE": -0.5, "optB86b-vdW": -0.53}, "highest saddle over the guest's own element, eV": {"r²SCAN": 5.05, "PBEsol": 4.82, "RPBE": 4.44, "optB86b-vdW": 4.7}, "directions": "That barrier is for travel in all three dimensions.", "agreement": "r²SCAN, PBEsol, RPBE and optB86b-vdW put the migration barrier from 4.94 to 5.54 eV, a spread of 11% of r²SCAN's value."}, "rates": {"about": "Each is log₁₀ of a rate in s⁻¹, as ν exp(−E/kT) with that functional's energy. ν is 7.5 THz, the frequency in a sine-shaped well of the limiting hop's r²SCAN height, length and mass. That leaves out the entropy and the number of equivalent hops, which can add two or more decades, and an error of 0.1 eV is 0.75 decades at 400 °C.", "one interstitial's passages over the highest saddle": {"100 °C": {"r²SCAN": -62.0, "PBEsol": -61.5, "RPBE": -53.9, "optB86b-vdW": -57.9}, "400 °C": {"r²SCAN": -28.6, "PBEsol": -28.4, "RPBE": -24.1, "optB86b-vdW": -26.3}, "800 °C": {"r²SCAN": -13.1, "PBEsol": -13.0, "RPBE": -10.3, "optB86b-vdW": -11.7}}}, "the lowest form, in r²SCAN": {"form": "The guest lies off the sites, 2.33 Å from the nearest.", "guest's nearest atoms' distances, Å": {"Si": [2.43, 2.43, 2.43, 2.43, 2.43, 2.43, 2.43, 2.43], "Ni": [2.76, 2.76, 2.76, 2.76, 2.76, 2.76]}, "guest's Bader charge, e": 0.78, "guest's Bader volume, Å³": 9.0, "guest's moment, μB": 0.0, "relaxation volume, Å³": 7.8, "atoms around the guest (x y z from it, Å)": "Si -1.40 -1.40 -1.40; Si 1.40 -1.40 -1.40; Si 1.40 -1.41 1.40; Si -1.40 -1.40 1.40; Si -1.40 1.40 -1.40; Si 1.40 1.40 -1.41; Si 1.40 1.40 1.40; Si -1.41 1.40 1.40; Ni 0.00 2.76 0.00; Ni 2.76 0.00 0.00; Ni 0.00 0.00 2.76; Ni 0.00 0.00 -2.76; Ni -2.76 0.00 0.00; Ni 0.00 -2.76 0.00"}, "the highest saddle, in r²SCAN": {"on a hop in which": "an atom of Si moves 2.53 Å and the guest moves 2.38 Å", "guest's nearest atoms' distances, Å": {"Si": [2.35, 2.36, 2.36, 2.49, 2.98], "Ni": [2.38, 2.52, 2.52]}, "guest's Bader charge, e": 0.89, "guest's Bader volume, Å³": 10.6, "guest's moment, μB": 1.91, "relaxation volume, Å³": 19.0, "atoms around the guest (x y z from it, Å)": "Si -1.62 -1.63 0.50; Si 2.18 -0.72 -0.55; Si -0.73 2.18 -0.55; Ni 0.86 0.86 -2.05; Si -0.58 -0.57 2.35; Ni 0.82 -2.19 0.93; Ni -2.19 0.83 0.94; Si 2.07 2.08 -0.51; Si 2.07 -0.65 2.20; Si -0.66 2.08 2.21; Si -0.59 -0.58 -3.07; Ni -1.97 -1.97 -1.78"}, "path": {"about": "Energies here are r²SCAN's with the quicker settings, over form A, which is the lowest with the final ones. These hops can be repeated without end, and each round advances the guest by 3.81 Å along [1 1 0] on average.", "forms": {"A": {"energy, eV": 0.0, "form": "The guest lies off the sites, 2.33 Å from the nearest."}, "B": {"energy, eV": 3.85, "form": "The guest is on a site of Si, 0.14 Å from its centre. An atom of Si (2.4 Å from the guest) lies off the sites, 2.38 Å from an atom of Si."}}, "hops": [{"from": "A", "to": "B", "in which": "an atom of Si moves 2.53 Å and the guest moves 2.38 Å", "top, eV": 5.47}, {"from": "B", "to": "A", "in which": "an atom of Si moves 2.53 Å and the guest moves 2.38 Å", "top, eV": 5.47}]}, "notes_on_the_results": {"doubts": ["The search stopped with hops still untried that might give a lower path."]}, "run_times": ["r²SCAN relaxation of the perfect supercell, in our DFT code (192 atoms): 103 s on 16 vCPUs (AMD EPYC).", "r²SCAN single points at the full cutoff, on the fine mesh with a search for lower electronic states, and on the coarse mesh, in our DFT code, 3 runs (192 to 193 atoms): 49 to 70 s each on one H100.", "single points in PBEsol, RPBE, optB86b-vdW, in our DFT code, 2 runs (192 to 193 atoms): 13 to 60 s each on one H100.", "relaxations of a reference crystal or molecule in each functional, in our DFT code, 8 runs (1 to 8 atoms): 6 to 19 s each on 8 vCPUs (AMD EPYC).", "a search for forms and paths with the learned potential PET-MAD-S 1.6, which only proposes structures, 2 runs (193 atoms): 2,933 to 3,217 s each on 16 vCPUs (AMD EPYC, Intel Xeon).", "a stretch of the search for the lowest path, which is many r²SCAN relaxations and elastic bands, in our DFT code, 2 runs (193 atoms): 543 to 1,855 s each on one H100.", "a search for forms and paths with the learned potential PET-OMat-S 1.0, which only proposes structures (193 atoms): 3,617 s on 8 vCPUs (Intel Xeon)."]}